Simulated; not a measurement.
{"subject": "A substitution in water: the Si–O bond of Si(OSiH₃)₃–OH, attacked in water by water, helped by F⁻, with 3 further water molecules", "context": "The cluster is a free molecule that stands for one site of SiO₂, with no lattice to hold it. The etchant is met in ammonium fluoride. Clusters and etchants are crossed systematically, so this needn't be a workable etch, and one step's rate isn't a film's etch rate.", "cluster_smiles": "[SiH3]O[Si:1](O[SiH3])(O[SiH3])[OH:2]", "etchant_smiles": "[OH2:3].[F-]", "numbered_atoms": "1 is the centre, 2 leaves it, and 3 or an atom like it attacks. Protons on N, O, S and halogens are free to move, so the names are of the starting forms.", "total_charge": -1, "method": {"search": "A learned potential (OrbMol-v2), with a correction for the solvent that we fitted to DFT, searched at random for the complexes, intermediates and saddles, with protons passing directly or by way of the other molecules. It kept only paths on which the named etchant breaks the named bond, though a water may bind the centre too, and which leave the cluster's other bonds whole. So an attack by another of the molecules, on another bond or on a capping group may be faster. Most of that search ran on a quicker network that we taught to copy the potential, which then refined the lowest. All structures are closed shells, so no path by way of radicals, or of the solid's own electrons and holes, was searched.", "structures_and_vibrations": "B3LYP-D4 in PySCF, in a C-PCM continuum of water with SMD's radii (but at least 2 Å for metals), then converged the lowest candidates, followed each saddle downhill to both its ends by relaxations in short steps, and gave the vibrations, by differences of its forces. Its basis is def2-SVP on H to F, and def2-TZVP on heavier atoms without the main groups' f functions, with diffuse functions on N, chalcogens and halogens. Every structure, vibration and energy here is from DFT or beyond. ", "energies": "Final energies are single points by PySCF, in the def2-TZVPD basis with density fitting, in SMD's continuum of water at 25 °C, with SMD18's radii for Br and I and at least 2 Å for each metal. Elements past Kr have def2's scalar-relativistic core potentials, and there is no other relativity, no spin–orbit coupling and no counterpoise correction. The second continuum is C-PCM, with 1.2 times the van der Waals radii (1.32 Å for H, and at least 2.4 Å for metals) and no surface tensions. The values in a vacuum are on the same structures. There most ions with two or more negative charges don't bind their last electrons, which only the basis holds in.", "charges_and_bond_orders": "Charges, Wiberg's bond orders (both in intrinsic atomic orbitals) and frontier levels are ωB97M-V's in SMD. Atoms are numbered by their lines in that point's own structure, and angles are in degrees.", "free_energies": "A free energy adds to each method's energy the zero-point and thermal terms of a rigid rotor and harmonic oscillator, with Grimme's free-rotor entropy for soft modes, at 1 mol/L. Each state is the lowest arrangement that was found for it, with no symmetry number or entropy of conformers, so values are for one bond. Changes of conformer and of hydrogen bonds, the moves of protons away from an intermediate's centre or within the reactants' and products' complexes, and a metal's uptake of water are all taken to be fast.", "barriers_and_rates": "The barrier is the largest rise in free energy along the path, from the separate reactants, their complex, or any intermediate that is reached before that rise's top. B3LYP-D4, with estimated thermal terms, judges which minima off the path are so reached. But where such a minimum seemed deep enough to raise the barrier, and its way in lay within about 30 kJ/mol of that top, ωB97M-V at 25 °C settles it for all methods. Every method's barrier is along the path that is lowest by ωB97M-V, which needn't be its own lowest. Rates are Eyring's, with no tunnelling or recrossing. The continuum is that of pure water at 25 °C at every temperature, which is a rough stand-in for a hot or concentrated bath, and its own entropy is counted in the energy. Bringing molecules together costs a gas's entropy here, so a barrier from the separate reactants probably grows too fast with temperature, by roughly 15 kJ/mol in 100 K, and these rates give no reliable activation energy."}, "known_errors": "These calculations missed their check against measurements, in every method. On 31 measured rates of molecules in water, ωB97M-V's barriers are 13 kJ/mol (17%) off on average, which is over a hundredfold in rate. It orders 49 of 53 clearly different pairs of molecules' rates rightly, but its differences are about as far off as the measured ones are large. Against 19 etch rates of Si, Ge and their compounds, each taken as one site's barrier, it's 27 kJ/mol (30%) off, and orders only 16 of 21 clear pairs rightly, so it doesn't predict selectivities. Its 22 activation energies are 30 kJ/mol (51%) too low on average. No molecule tested an oxidation, fluoride's attack on Si, or any bond of Si or Ge but Si–O, and nothing tested HfO₂, ZrO₂, a low-k film or any III–V compound but AlN. For Si–O bonds, ωB97M-V's barriers are 13 kJ/mol (19%) too high on average for four methylsiloxanes with H₃O⁺ and OH⁻, but 30 (30%) too low against six etch rates of silica. Water's own path also runs in such a bath, so a barrier above water's doesn't mean that this etchant slows the step. In our own tests, three new searches in place of the one, with an earlier and less thorough way of following them up, moved 102 barriers by 4 kJ/mol (6%) on average, 13 of them by over 10, and by at most 26. Converging and vibrating the structures again in a triple-zeta basis on every atom moved 21 smaller cases' barriers by 1.2 kJ/mol (1.4%) on average, and by at most 4. The forces leave out the grid's response. Adding it, on a finer grid, moved 34 structures' free energies by 0.3 kJ/mol on average (0.4% of a typical barrier), and by at most 3.", "separate_reactants": {"about": "The zero of every level is the cluster alone at 1 mol/L, and the etchant together with its waters at 1 mol/L, each in the continuum. The etchant's waters are arranged as in a further search, for forms with fewer hydrogen bonds, whose softer vibrations lower the free energy. ", "cluster": {"centre": "Si2", "centre's_charge": 1.96, "centre's_neighbours": [{"atoms": "Si2–O1", "group": "OH, which leaves", "length_ang": 1.63, "bond_order": 0.76, "charge": -0.91, "hydrogen_bonds_accepted": 0}, {"atoms": "Si2–O3", "group": "O(Si)", "length_ang": 1.622, "bond_order": 0.72, "charge": -1.02, "hydrogen_bonds_accepted": 0, "angle_from_the_leaving_atom": 111}, {"atoms": "Si2–O5", "group": "O(Si)", "length_ang": 1.616, "bond_order": 0.73, "charge": -1.02, "hydrogen_bonds_accepted": 0, "angle_from_the_leaving_atom": 106}, {"atoms": "Si2–O7", "group": "O(Si)", "length_ang": 1.622, "bond_order": 0.72, "charge": -1.02, "hydrogen_bonds_accepted": 0, "angle_from_the_leaving_atom": 111}], "highest_filled_eV": -11.045, "lowest_empty_eV": 0.694}, "etchant_with_its_waters": {"molecules": "F⁻ + 4 H₂O", "highest_filled_eV": -11.175, "imaginary_modes_counted_as_real_per_cm": ["52i", "10i"]}}, "mechanism": "associative: the centre takes a new group, and the bond breaks afterwards", "lowest_path_found": [{"point": "the reactants' complex", "molecules": "Si₄H₁₀O₄ + F⁻ + 4 H₂O", "free_energy_at_25_C_kJ_per_mol": {"ωB97M-V": 34.5, "PBE0-D3(BJ)": 31.7, "r²SCAN-D4": 25.4, "LC-ωPBE-D3(BJ)": 39.7, "ωB97M-V in C-PCM": 29.8}, "energy_without_thermal_terms_by_ωB97M-V_kJ_per_mol": -54.1, "centre": "Si3", "centre's_charge": 1.93, "centre's_neighbours": [{"atoms": "Si3–O8", "group": "OH, which leaves", "length_ang": 1.614, "bond_order": 0.81, "charge": -0.93, "hydrogen_bonds_accepted": 1}, {"atoms": "Si3–O2", "group": "O(Si)", "length_ang": 1.623, "bond_order": 0.72, "charge": -1.01, "hydrogen_bonds_accepted": 0, "angle_from_the_leaving_atom": 108}, {"atoms": "Si3–O4", "group": "O(Si)", "length_ang": 1.642, "bond_order": 0.69, "charge": -1.01, "hydrogen_bonds_accepted": 1, "angle_from_the_leaving_atom": 112}, {"atoms": "Si3–O6", "group": "O(Si)", "length_ang": 1.619, "bond_order": 0.73, "charge": -1.01, "hydrogen_bonds_accepted": 0, "angle_from_the_leaving_atom": 111}], "imaginary_modes_counted_as_real_per_cm": ["24i"]}, {"point": "saddle 1", "what": "Between the two ends of its descents, Si3–O13 forms, H28 moves from O12 to F10 and H31 moves from O13 to O12.", "unstable_mode_per_cm": "630i", "that_mode_mostly_changes": ["O13–H31", "O12–H31"], "free_energy_at_25_C_kJ_per_mol": {"ωB97M-V": 89.8, "PBE0-D3(BJ)": 85.8, "r²SCAN-D4": 73.5, "LC-ωPBE-D3(BJ)": 91.1, "ωB97M-V in C-PCM": 80.5}, "energy_without_thermal_terms_by_ωB97M-V_kJ_per_mol": -3.3, "centre": "Si3", "centre's_charge": 1.85, "centre's_neighbours": [{"atoms": "Si3–O8", "group": "OH, which leaves", "length_ang": 1.677, "bond_order": 0.69, "charge": -0.9, "hydrogen_bonds_accepted": 1}, {"atoms": "Si3–O2", "group": "O(Si)", "length_ang": 1.671, "bond_order": 0.67, "charge": -1.02, "hydrogen_bonds_accepted": 0, "angle_from_the_leaving_atom": 120}, {"atoms": "Si3–O4", "group": "O(Si)", "length_ang": 1.756, "bond_order": 0.54, "charge": -1.02, "hydrogen_bonds_accepted": 0, "angle_from_the_leaving_atom": 91}, {"atoms": "Si3–O6", "group": "O(Si)", "length_ang": 1.674, "bond_order": 0.66, "charge": -1.02, "hydrogen_bonds_accepted": 0, "angle_from_the_leaving_atom": 120}, {"atoms": "Si3–O13", "group": "OH", "length_ang": 1.85, "bond_order": 0.46, "charge": -0.79, "hydrogen_bonds_accepted": 1, "angle_from_the_leaving_atom": 91}], "other_changing_bonds": [{"atoms": "F10–H28", "length_ang": 1.363, "bond_order": 0.24}, {"atoms": "O12–H28", "length_ang": 1.058, "bond_order": 0.6}, {"atoms": "O12–H31", "length_ang": 1.175, "bond_order": 0.46}, {"atoms": "O13–H31", "length_ang": 1.252, "bond_order": 0.39}]}, {"point": "intermediate 1", "what": "an adduct", "molecules": "Si₄H₁₁O₅⁻ + HF + 3 H₂O", "free_energy_at_25_C_kJ_per_mol": {"ωB97M-V": 73.6, "PBE0-D3(BJ)": 75.0, "r²SCAN-D4": 64.1, "LC-ωPBE-D3(BJ)": 80.8, "ωB97M-V in C-PCM": 62.0}, "energy_without_thermal_terms_by_ωB97M-V_kJ_per_mol": -18.3, "centre": "Si3", "centre's_charge": 1.86, "centre's_neighbours": [{"atoms": "Si3–O8", "group": "OH, which leaves", "length_ang": 1.684, "bond_order": 0.7, "charge": -0.91, "hydrogen_bonds_accepted": 0}, {"atoms": "Si3–O2", "group": "O(Si)", "length_ang": 1.683, "bond_order": 0.64, "charge": -1.01, "hydrogen_bonds_accepted": 0, "angle_from_the_leaving_atom": 122}, {"atoms": "Si3–O4", "group": "O(Si)", "length_ang": 1.787, "bond_order": 0.52, "charge": -1.01, "hydrogen_bonds_accepted": 1, "angle_from_the_leaving_atom": 90}, {"atoms": "Si3–O6", "group": "O(Si)", "length_ang": 1.744, "bond_order": 0.55, "charge": -1.03, "hydrogen_bonds_accepted": 0, "angle_from_the_leaving_atom": 91}, {"atoms": "Si3–O11", "group": "OH", "length_ang": 1.704, "bond_order": 0.62, "charge": -0.81, "hydrogen_bonds_accepted": 1, "angle_from_the_leaving_atom": 121}]}, {"point": "saddle 2", "what": "Between the two ends of its descents, H23 moves from O11 to O8 and H27 moves from F10 to O11.", "unstable_mode_per_cm": "544i", "that_mode_mostly_changes": ["O8–H23", "O11–H23", "F10–H27", "O11–H27"], "free_energy_at_25_C_kJ_per_mol": {"ωB97M-V": 86.8, "PBE0-D3(BJ)": 81.6, "r²SCAN-D4": 69.3, "LC-ωPBE-D3(BJ)": 88.6, "ωB97M-V in C-PCM": 75.6}, "energy_without_thermal_terms_by_ωB97M-V_kJ_per_mol": -2.2, "centre": "Si3", "centre's_charge": 1.86, "centre's_neighbours": [{"atoms": "Si3–O8", "group": "OH, which leaves", "length_ang": 1.801, "bond_order": 0.5, "charge": -0.82, "hydrogen_bonds_accepted": 1}, {"atoms": "Si3–O2", "group": "O(Si)", "length_ang": 1.677, "bond_order": 0.65, "charge": -1.01, "hydrogen_bonds_accepted": 0, "angle_from_the_leaving_atom": 89}, {"atoms": "Si3–O4", "group": "O(Si)", "length_ang": 1.766, "bond_order": 0.54, "charge": -1.03, "hydrogen_bonds_accepted": 0, "angle_from_the_leaving_atom": 180}, {"atoms": "Si3–O6", "group": "O(Si)", "length_ang": 1.679, "bond_order": 0.66, "charge": -1.02, "hydrogen_bonds_accepted": 0, "angle_from_the_leaving_atom": 89}, {"atoms": "Si3–O13", "group": "OH", "length_ang": 1.691, "bond_order": 0.68, "charge": -0.88, "hydrogen_bonds_accepted": 1, "angle_from_the_leaving_atom": 89}], "other_changing_bonds": [{"atoms": "O8–H23", "length_ang": 1.295, "bond_order": 0.34}, {"atoms": "F10–H27", "length_ang": 1.234, "bond_order": 0.33}, {"atoms": "O11–H23", "length_ang": 1.136, "bond_order": 0.5}, {"atoms": "O11–H27", "length_ang": 1.128, "bond_order": 0.51}]}, {"point": "intermediate 2", "what": "an adduct", "molecules": "Si₄H₁₂O₅ + F⁻ + 3 H₂O", "free_energy_at_25_C_kJ_per_mol": {"ωB97M-V": 70.0, "PBE0-D3(BJ)": 74.1, "r²SCAN-D4": 63.1, "LC-ωPBE-D3(BJ)": 77.0, "ωB97M-V in C-PCM": 64.3}, "energy_without_thermal_terms_by_ωB97M-V_kJ_per_mol": -29.4, "centre": "Si3", "centre's_charge": 1.86, "centre's_neighbours": [{"atoms": "Si3–O8", "group": "OH₂, which leaves", "length_ang": 2.019, "bond_order": 0.33, "charge": -0.72, "hydrogen_bonds_accepted": 0}, {"atoms": "Si3–O2", "group": "O(Si)", "length_ang": 1.657, "bond_order": 0.68, "charge": -1.02, "hydrogen_bonds_accepted": 0, "angle_from_the_leaving_atom": 86}, {"atoms": "Si3–O4", "group": "O(Si)", "length_ang": 1.714, "bond_order": 0.58, "charge": -1.02, "hydrogen_bonds_accepted": 0, "angle_from_the_leaving_atom": 178}, {"atoms": "Si3–O6", "group": "O(Si)", "length_ang": 1.659, "bond_order": 0.68, "charge": -1.02, "hydrogen_bonds_accepted": 0, "angle_from_the_leaving_atom": 83}, {"atoms": "Si3–O12", "group": "OH", "length_ang": 1.652, "bond_order": 0.74, "charge": -0.89, "hydrogen_bonds_accepted": 1, "angle_from_the_leaving_atom": 86}]}, {"point": "saddle 3", "what": "Between the two ends of its descents, Si3–O8 breaks.", "unstable_mode_per_cm": "89i", "that_mode_mostly_changes": ["Si3–O8"], "free_energy_at_25_C_kJ_per_mol": {"ωB97M-V": 71.9, "PBE0-D3(BJ)": 75.8, "r²SCAN-D4": 65.8, "LC-ωPBE-D3(BJ)": 79.6, "ωB97M-V in C-PCM": 65.8}, "energy_without_thermal_terms_by_ωB97M-V_kJ_per_mol": -24.8, "centre": "Si3", "centre's_charge": 1.88, "centre's_neighbours": [{"atoms": "Si3–O8", "group": "OH₂, which leaves", "length_ang": 2.237, "bond_order": 0.23, "charge": -0.74, "hydrogen_bonds_accepted": 0}, {"atoms": "Si3–O2", "group": "O(Si)", "length_ang": 1.644, "bond_order": 0.7, "charge": -1.01, "hydrogen_bonds_accepted": 0, "angle_from_the_leaving_atom": 80}, {"atoms": "Si3–O4", "group": "O(Si)", "length_ang": 1.688, "bond_order": 0.61, "charge": -1.02, "hydrogen_bonds_accepted": 0, "angle_from_the_leaving_atom": 176}, {"atoms": "Si3–O6", "group": "O(Si)", "length_ang": 1.645, "bond_order": 0.7, "charge": -1.01, "hydrogen_bonds_accepted": 0, "angle_from_the_leaving_atom": 79}, {"atoms": "Si3–O12", "group": "OH", "length_ang": 1.639, "bond_order": 0.76, "charge": -0.9, "hydrogen_bonds_accepted": 1, "angle_from_the_leaving_atom": 86}]}, {"point": "the products' complex", "molecules": "Si₄H₁₀O₄ + F⁻ + 4 H₂O", "free_energy_at_25_C_kJ_per_mol": {"ωB97M-V": 39.0, "PBE0-D3(BJ)": 32.9, "r²SCAN-D4": 30.5, "LC-ωPBE-D3(BJ)": 42.3, "ωB97M-V in C-PCM": 34.1}, "energy_without_thermal_terms_by_ωB97M-V_kJ_per_mol": -50.4, "centre": "Si3", "centre's_charge": 1.93, "centre's_neighbours": [{"atoms": "Si3–O8", "group": "OH₂, which leaves", "length_ang": 4.958, "bond_order": 0, "charge": -0.8, "hydrogen_bonds_accepted": 1}, {"atoms": "Si3–O2", "group": "O(Si)", "length_ang": 1.639, "bond_order": 0.69, "charge": -1.01, "hydrogen_bonds_accepted": 1}, {"atoms": "Si3–O4", "group": "O(Si)", "length_ang": 1.622, "bond_order": 0.73, "charge": -1.01, "hydrogen_bonds_accepted": 0}, {"atoms": "Si3–O6", "group": "O(Si)", "length_ang": 1.641, "bond_order": 0.69, "charge": -1.01, "hydrogen_bonds_accepted": 1}, {"atoms": "Si3–O9", "group": "OH", "length_ang": 1.603, "bond_order": 0.84, "charge": -0.94, "hydrogen_bonds_accepted": 0}]}], "barrier": {"at_25_C_kJ_per_mol": {"ωB97M-V": 89.8, "PBE0-D3(BJ)": 85.8, "r²SCAN-D4": 73.5, "LC-ωPBE-D3(BJ)": 91.1, "ωB97M-V in C-PCM": 80.5}, "range_over_the_methods_kJ_per_mol": 17.6, "that_range_as_percent_of_ωB97M-V's_barrier": 20, "by_ωB97M-V_it_runs": "from the separate reactants to saddle 1", "its_parts_by_ωB97M-V_kJ_per_mol": {"energy_in_a_vacuum": -76.5, "the_continuum": 73.1, "zero_point_energy": 12.3, "thermal_enthalpy": -14.3, "minus_T_times_entropy": 95.1}, "the_same_rise_by_the_structures'_B3LYP-D4_kJ_per_mol": 97.8}, "rates": [{"celsius": 25, "barrier_by_ωB97M-V_kJ_per_mol": 89.8, "log10_of_the_rate_per_second_with_1_mol_per_L_of_etchant": {"ωB97M-V": -2.9, "PBE0-D3(BJ)": -2.2, "r²SCAN-D4": -0.1, "LC-ωPBE-D3(BJ)": -3.2, "ωB97M-V in C-PCM": -1.3}, "log10_of_the_dilute_rate_constant_from_the_separate_reactants_by_ωB97M-V_L_per_mol_s": -2.9}, {"celsius": 80, "barrier_by_ωB97M-V_kJ_per_mol": 105.5, "log10_of_the_rate_per_second_with_1_mol_per_L_of_etchant": {"ωB97M-V": -2.7, "PBE0-D3(BJ)": -2.1, "r²SCAN-D4": -0.3, "LC-ωPBE-D3(BJ)": -2.9, "ωB97M-V in C-PCM": -1.4}}], "another_path": {"mechanism": "associative: the centre takes a new group, and the bond breaks afterwards", "points": ["the reactants' complex", {"point": "saddle 4", "what": "Between the two ends of its descents, Si3–O13 forms.", "unstable_mode_per_cm": "108i", "that_mode_mostly_changes": ["Si3–O13"], "free_energy_at_25_C_kJ_per_mol": {"ωB97M-V": 69.3, "PBE0-D3(BJ)": 72.0, "r²SCAN-D4": 62.3, "LC-ωPBE-D3(BJ)": 77.9, "ωB97M-V in C-PCM": 59.3}, "energy_without_thermal_terms_by_ωB97M-V_kJ_per_mol": -22.3, "centre": "Si3", "centre's_charge": 1.88, "centre's_neighbours": [{"atoms": "Si3–O8", "group": "OH, which leaves", "length_ang": 1.624, "bond_order": 0.8, "charge": -0.93, "hydrogen_bonds_accepted": 0}, {"atoms": "Si3–O2", "group": "O(Si)", "length_ang": 1.647, "bond_order": 0.69, "charge": -1.02, "hydrogen_bonds_accepted": 0, "angle_from_the_leaving_atom": 119}, {"atoms": "Si3–O4", "group": "O(Si)", "length_ang": 1.69, "bond_order": 0.61, "charge": -1.02, "hydrogen_bonds_accepted": 0, "angle_from_the_leaving_atom": 99}, {"atoms": "Si3–O6", "group": "O(Si)", "length_ang": 1.646, "bond_order": 0.69, "charge": -1.02, "hydrogen_bonds_accepted": 0, "angle_from_the_leaving_atom": 119}, {"atoms": "Si3–O13", "group": "OH₂", "length_ang": 2.295, "bond_order": 0.21, "charge": -0.76, "hydrogen_bonds_accepted": 0, "angle_from_the_leaving_atom": 86}]}, {"point": "intermediate 3", "what": "an adduct", "molecules": "Si₄H₁₂O₅ + F⁻ + 3 H₂O", "free_energy_at_25_C_kJ_per_mol": {"ωB97M-V": 68.9, "PBE0-D3(BJ)": 69.7, "r²SCAN-D4": 59.7, "LC-ωPBE-D3(BJ)": 75.0, "ωB97M-V in C-PCM": 59.1}, "energy_without_thermal_terms_by_ωB97M-V_kJ_per_mol": -29.8, "centre": "Si3", "centre's_charge": 1.86, "centre's_neighbours": [{"atoms": "Si3–O8", "group": "OH, which leaves", "length_ang": 1.647, "bond_order": 0.76, "charge": -0.93, "hydrogen_bonds_accepted": 0}, {"atoms": "Si3–O2", "group": "O(Si)", "length_ang": 1.667, "bond_order": 0.67, "charge": -1.02, "hydrogen_bonds_accepted": 0, "angle_from_the_leaving_atom": 120}, {"atoms": "Si3–O4", "group": "O(Si)", "length_ang": 1.735, "bond_order": 0.56, "charge": -1.02, "hydrogen_bonds_accepted": 0, "angle_from_the_leaving_atom": 94}, {"atoms": "Si3–O6", "group": "O(Si)", "length_ang": 1.666, "bond_order": 0.67, "charge": -1.02, "hydrogen_bonds_accepted": 0, "angle_from_the_leaving_atom": 119}, {"atoms": "Si3–O13", "group": "OH₂", "length_ang": 1.957, "bond_order": 0.37, "charge": -0.72, "hydrogen_bonds_accepted": 0, "angle_from_the_leaving_atom": 91}]}, {"point": "saddle 5", "what": "Between the two ends of its descents, H28 moves from O12 to F10 and H31 moves from O13 to O12.", "unstable_mode_per_cm": "676i", "that_mode_mostly_changes": ["O13–H31", "O12–H31"], "free_energy_at_25_C_kJ_per_mol": {"ωB97M-V": 92.9, "PBE0-D3(BJ)": 89.3, "r²SCAN-D4": 78.5, "LC-ωPBE-D3(BJ)": 93.4}, "energy_without_thermal_terms_by_ωB97M-V_kJ_per_mol": 3.3, "centre": "Si3", "centre's_charge": 1.86, "centre's_neighbours": [{"atoms": "Si3–O8", "group": "OH, which leaves", "length_ang": 1.682, "bond_order": 0.69, "charge": -0.88, "hydrogen_bonds_accepted": 1}, {"atoms": "Si3–O2", "group": "O(Si)", "length_ang": 1.67, "bond_order": 0.68, "charge": -1.02, "hydrogen_bonds_accepted": 0, "angle_from_the_leaving_atom": 124}, {"atoms": "Si3–O4", "group": "O(Si)", "length_ang": 1.743, "bond_order": 0.55, "charge": -1.02, "hydrogen_bonds_accepted": 0, "angle_from_the_leaving_atom": 91}, {"atoms": "Si3–O6", "group": "O(Si)", "length_ang": 1.684, "bond_order": 0.65, "charge": -1.01, "hydrogen_bonds_accepted": 1, "angle_from_the_leaving_atom": 120}, {"atoms": "Si3–O13", "group": "OH", "length_ang": 1.84, "bond_order": 0.47, "charge": -0.78, "hydrogen_bonds_accepted": 1, "angle_from_the_leaving_atom": 88}], "other_changing_bonds": [{"atoms": "F10–H28", "length_ang": 1.301, "bond_order": 0.28}, {"atoms": "O12–H28", "length_ang": 1.085, "bond_order": 0.56}, {"atoms": "O12–H31", "length_ang": 1.201, "bond_order": 0.43}, {"atoms": "O13–H31", "length_ang": 1.209, "bond_order": 0.42}]}, "intermediate 1", "saddle 2", "intermediate 2", "saddle 3", "the products' complex"], "barrier_at_25_C_kJ_per_mol": {"ωB97M-V": 92.9, "PBE0-D3(BJ)": 89.3, "r²SCAN-D4": 78.5, "LC-ωPBE-D3(BJ)": 93.4}}, "other_saddles_or_held_points": {"about": "These are the structures' own B3LYP-D4 energies, with no thermal terms, above the reactants' complex. None is on the paths above.", "list": [{"between": ["the products' complex", "intermediate 1"], "is_a_saddle": true, "energy_kJ_per_mol": 68.4, "changing_bonds_ang": ["Si–O 2.29", "O–H 1.02", "F–H 1.47"]}]}, "starts_in_the_search": 9467, "series": ["Si–OH, with OH or OSiH₃ on the centre, in which what changes is the number of OSiH₃ groups on the centre", "Si(OSiH₃)₃–OH with each etchant"], "structures_ang": {"the separate cluster": ["O -2.136 1.673 -0.412", "Si -0.853 0.694 -0.181", "O -0.679 -0.334 -1.424", "Si -0.400 -1.881 -1.924", "O -1.164 -0.119 1.180", "Si -0.639 -0.753 2.608", "O 0.509 1.562 -0.025", "Si 2.131 1.660 -0.311", "H -2.162 2.243 -1.194", "H -0.120 -2.741 -0.749", "H 0.766 -1.879 -2.837", "H -1.598 -2.378 -2.639", "H -0.802 -2.225 2.562", "H 0.788 -0.408 2.813", "H -1.459 -0.191 3.706", "H 2.403 2.894 -1.083", "H 2.575 0.473 -1.080", "H 2.839 1.712 0.989"], "the reactants' complex": ["Si 3.460 1.775 1.232", "O 2.103 1.534 0.329", "Si 0.638 0.847 0.205", "O 0.752 -0.377 -0.883", "Si 1.909 -1.383 -1.518", "O -0.432 1.910 -0.385", "Si -1.125 2.614 -1.704", "O 0.199 0.314 1.663", "O -1.908 -1.363 -1.594", "F -2.116 -0.446 2.094", "O 0.977 -2.506 1.809", "O -3.559 0.156 0.019", "O -1.664 -2.780 0.899", "H 3.391 3.109 1.874", "H 3.571 0.725 2.272", "H 4.632 1.716 0.328", "H 3.088 -1.428 -0.622", "H 1.313 -2.728 -1.664", "H 2.314 -0.867 -2.847", "H -0.970 1.737 -2.889", "H -0.473 3.920 -1.957", "H -2.562 2.820 -1.412", "H -0.770 0.021 1.847", "H -2.511 -0.750 -1.109", "H -1.021 -0.980 -1.466", "H 0.922 -1.537 1.903", "H 0.093 -2.728 1.435", "H -3.600 1.117 -0.087", "H -3.034 -0.001 0.852", "H -1.729 -2.479 -0.032", "H -1.887 -1.960 1.408"], "saddle 1": ["Si 2.797 2.089 -1.120", "O 1.882 1.397 0.061", "Si 0.708 0.211 -0.025", "O 0.855 0.087 -1.770", "Si -0.162 0.332 -3.017", "O 1.118 -1.402 0.165", "Si 1.457 -2.557 -0.956", "O -0.906 0.646 -0.156", "O -2.372 -1.682 0.347", "F -2.577 0.318 3.819", "O -2.281 1.923 1.816", "O -1.080 -1.236 2.726", "O 0.614 0.247 1.823", "H 1.978 2.797 -2.134", "H 3.675 1.104 -1.797", "H 3.659 3.091 -0.442", "H 0.581 0.047 -4.274", "H -1.345 -0.570 -2.976", "H -0.656 1.733 -3.091", "H 2.680 -2.247 -1.736", "H 0.326 -2.799 -1.884", "H 1.701 -3.810 -0.195", "H -2.407 1.350 2.628", "H -1.920 -0.889 -0.021", "H -2.072 -2.422 -0.202", "H -1.348 1.073 0.620", "H -1.806 2.707 2.128", "H -1.749 -0.595 3.237", "H -1.574 -1.549 1.924", "H 0.468 1.131 2.194", "H -0.244 -0.524 2.308"], "intermediate 1": ["Si 3.346 -0.851 -1.172", "O 1.978 0.059 -1.170", "Si 0.411 -0.295 -0.670", "O -0.072 1.374 -1.085", "Si 0.880 2.628 -1.534", "O 0.876 -1.914 -0.221", "Si 0.378 -3.423 -0.557", "O -0.741 -0.903 -1.738", "O -2.340 0.312 3.764", "F -0.566 -1.498 2.697", "O 0.008 0.006 0.959", "O -2.651 2.067 -0.613", "O -1.379 2.143 1.880", "H 3.766 -1.247 0.194", "H 4.413 0.006 -1.752", "H 3.223 -2.064 -2.018", "H 1.522 2.429 -2.858", "H -0.005 3.820 -1.644", "H 1.935 2.946 -0.537", "H 0.520 -3.769 -1.997", "H -1.042 -3.656 -0.172", "H 1.219 -4.374 0.218", "H -1.215 -0.207 -2.214", "H -1.767 -0.421 3.450", "H -3.246 0.005 3.607", "H -0.277 -0.872 1.893", "H -0.408 0.876 1.197", "H -1.738 1.774 -0.868", "H -3.204 1.278 -0.713", "H -1.999 2.189 1.119", "H -1.825 1.580 2.554"], "saddle 2": ["Si 0.835 0.936 -2.861", "O 0.460 1.305 -1.310", "Si -0.241 0.548 0.012", "O -0.848 2.098 0.601", "Si -0.809 3.577 -0.082", "O -1.797 -0.076 -0.081", "Si -3.244 0.580 0.346", "O 0.391 -1.027 -0.590", "O 0.939 -2.128 2.655", "F 3.223 -2.780 1.458", "O 2.778 -1.462 -0.450", "O -0.667 -3.227 0.747", "O 0.649 0.331 1.433", "H 2.082 0.138 -2.958", "H -0.266 0.188 -3.520", "H 1.040 2.216 -3.583", "H -1.420 3.615 -1.438", "H -1.596 4.494 0.786", "H 0.568 4.130 -0.183", "H -4.269 -0.455 0.054", "H -3.579 1.790 -0.445", "H -3.316 0.903 1.792", "H 1.663 -1.261 -0.523", "H -0.149 -2.911 1.533", "H 1.813 -2.418 2.291", "H 3.049 -1.939 -1.250", "H 3.006 -2.108 0.446", "H -0.060 -1.809 -0.197", "H -1.596 -3.100 0.989", "H 0.826 -1.222 2.282", "H 0.535 1.074 2.043"], "intermediate 2": ["Si -1.079 -1.840 -1.698", "O -0.421 -0.368 -1.357", "Si -0.608 0.644 -0.059", "O -1.734 -0.352 0.765", "Si -1.963 -0.981 2.251", "O -1.650 1.920 -0.257", "Si -3.258 2.079 0.068", "O 0.667 1.875 -1.026", "O 3.067 1.577 0.980", "F 2.906 0.943 -1.550", "O 2.799 -1.651 -1.445", "O 0.514 0.608 1.154", "O 1.863 -1.927 1.170", "H -2.552 -1.750 -1.855", "H -0.758 -2.847 -0.659", "H -0.490 -2.278 -2.986", "H -1.870 0.057 3.312", "H -0.976 -2.048 2.558", "H -3.323 -1.575 2.295", "H -4.064 1.089 -0.686", "H -3.643 3.444 -0.367", "H -3.543 1.943 1.517", "H 0.263 2.256 -1.820", "H 3.158 1.320 0.024", "H 3.592 0.926 1.470", "H 3.702 -1.980 -1.569", "H 2.871 -0.659 -1.520", "H 1.384 1.071 1.075", "H 1.571 1.479 -1.309", "H 2.221 -1.874 0.254", "H 1.354 -1.098 1.267"], "saddle 3": ["Si -0.827 -2.085 -1.698", "O -0.320 -0.558 -1.339", "Si -0.671 0.481 -0.115", "O -1.830 -0.455 0.678", "Si -2.156 -1.037 2.171", "O -1.616 1.779 -0.472", "Si -3.213 2.108 -0.224", "O 0.769 1.724 -1.291", "O 2.896 1.622 1.125", "F 3.165 0.851 -1.328", "O 3.135 -1.714 -1.025", "O 0.401 0.602 1.120", "O 1.793 -1.917 1.405", "H -2.259 -2.086 -2.086", "H -0.627 -3.010 -0.559", "H -0.010 -2.546 -2.846", "H -2.169 0.049 3.184", "H -1.160 -2.057 2.585", "H -3.498 -1.669 2.131", "H -4.072 1.145 -0.954", "H -3.456 3.473 -0.745", "H -3.552 2.069 1.220", "H 1.713 1.376 -1.347", "H 3.119 1.361 0.187", "H 2.981 2.586 1.148", "H 3.143 -0.728 -1.190", "H 2.686 -2.100 -1.791", "H 1.265 1.085 1.054", "H 0.843 2.628 -0.951", "H 2.256 -1.885 0.535", "H 1.271 -1.092 1.419"], "the products' complex": ["Si -1.355 1.666 1.050", "O -0.916 0.104 0.700", "Si 0.409 -0.854 0.810", "O 0.556 -1.387 2.335", "Si 0.046 -1.282 3.900", "O 1.706 0.088 0.465", "Si 3.055 0.684 1.226", "O -0.807 1.855 -3.161", "O 0.297 -2.117 -0.173", "F 0.478 -1.844 -2.629", "O -1.848 -0.768 -3.254", "O 1.509 0.564 -2.470", "O -3.120 -1.091 -0.825", "H -0.372 2.253 1.991", "H -1.386 2.456 -0.202", "H -2.701 1.634 1.662", "H 1.195 -0.889 4.747", "H -1.028 -0.265 4.004", "H -0.467 -2.604 4.326", "H 2.670 1.291 2.521", "H 4.025 -0.412 1.458", "H 3.642 1.706 0.332", "H -2.707 -0.984 -1.717", "H -0.989 -1.227 -3.059", "H 0.368 -2.014 -1.191", "H -1.153 2.327 -2.388", "H -1.599 0.183 -3.267", "H 1.678 0.613 -1.513", "H 1.171 -0.364 -2.600", "H -2.418 -0.799 -0.217", "H 0.060 1.478 -2.862"], "saddle 4": ["Si 2.980 -1.031 -1.174", "O 1.359 -0.902 -0.903", "Si 0.386 0.381 -0.554", "O 1.570 1.587 -0.584", "Si 2.147 2.741 0.420", "O -0.565 0.931 -1.779", "Si -0.451 2.227 -2.791", "O -0.129 0.570 0.975", "O -1.696 -2.396 3.228", "F -2.255 -0.110 2.204", "O -0.346 -3.294 1.047", "O -3.665 -0.524 0.103", "O -1.140 -1.326 -0.707", "H 3.763 -0.537 -0.015", "H 3.267 -2.471 -1.373", "H 3.381 -0.283 -2.390", "H 2.750 2.146 1.640", "H 3.194 3.497 -0.309", "H 1.078 3.686 0.834", "H 0.766 2.139 -3.634", "H -0.428 3.502 -2.033", "H -1.650 2.202 -3.661", "H -0.978 0.225 1.378", "H -1.156 -2.241 4.018", "H -1.926 -1.484 2.879", "H 0.602 -3.139 1.176", "H -0.771 -3.005 1.896", "H -3.909 0.331 -0.281", "H -3.208 -0.307 0.966", "H -2.067 -1.066 -0.494", "H -0.903 -2.050 -0.079"], "intermediate 3": ["Si 2.956 -0.944 -1.131", "O 1.332 -0.976 -0.861", "Si 0.254 0.261 -0.565", "O 1.479 1.485 -0.660", "Si 2.050 2.640 0.337", "O -0.632 0.887 -1.829", "Si -0.359 2.195 -2.792", "O -0.168 0.640 0.981", "O -1.639 -2.402 3.223", "F -2.269 -0.089 2.325", "O -0.495 -3.258 0.934", "O -3.529 -0.523 0.148", "O -1.067 -1.182 -0.616", "H 3.705 -0.364 0.010", "H 3.377 -2.358 -1.295", "H 3.298 -0.206 -2.371", "H 2.640 2.071 1.578", "H 3.119 3.379 -0.384", "H 1.001 3.617 0.731", "H 0.886 2.048 -3.584", "H -0.302 3.460 -2.019", "H -1.507 2.271 -3.730", "H -0.973 0.279 1.441", "H -1.025 -2.274 3.961", "H -1.892 -1.477 2.922", "H 0.467 -3.310 1.049", "H -0.852 -2.993 1.824", "H -3.849 0.316 -0.217", "H -3.143 -0.298 1.048", "H -2.016 -0.927 -0.426", "H -0.847 -1.968 -0.034"], "saddle 5": ["Si 2.849 -2.422 -0.344", "O 2.274 -0.886 -0.198", "Si 0.733 -0.315 0.098", "O 0.085 -1.924 0.267", "Si -0.665 -2.821 1.400", "O -0.210 -0.024 -1.265", "Si -1.106 -1.120 -2.128", "O 0.167 0.091 1.629", "O -2.053 2.140 -1.072", "F -1.015 4.478 -0.501", "O -2.605 0.903 1.375", "O 0.541 3.410 0.958", "O 1.412 1.390 -0.024", "H 2.672 -3.209 0.902", "H 4.305 -2.297 -0.611", "H 2.227 -3.148 -1.476", "H -0.853 -4.189 0.852", "H 0.133 -2.931 2.650", "H -2.003 -2.278 1.754", "H -1.615 -0.373 -3.305", "H -0.283 -2.252 -2.613", "H -2.271 -1.627 -1.367", "H -1.715 0.547 1.560", "H -1.278 1.558 -1.198", "H -1.680 3.044 -0.897", "H 0.455 0.941 1.992", "H -2.485 1.384 0.524", "H -0.147 3.931 0.299", "H 1.283 4.004 1.148", "H 1.881 1.582 -0.849", "H 0.965 2.413 0.440"]}, "run_times": ["search by a learned potential (OrbMol-v2) plus a model of solvation (31 atoms): 747 s on 32 vCPUs (Intel Xeon).", "convergence of saddles, with the descents to their ends, by B3LYP-D4 in C-PCM water, in PySCF, 6 runs (31 atoms): 703 to 1,359 s each on 16 vCPUs (AMD EPYC, Intel Xeon).", "relaxation of the lowest candidates by B3LYP-D4 in C-PCM water, in PySCF, 5 runs (31 atoms): 525 to 724 s each on 16 vCPUs (AMD EPYC, Intel Xeon).", "vibrations by B3LYP-D4 in C-PCM water, in PySCF, 10 runs (31 atoms): 678 to 1,042 s each on 32 vCPUs (AMD EPYC).", "def2-TZVPD single points in PySCF, in four functionals in SMD water, and in ωB97M-V also in C-PCM and a vacuum, 11 runs (31 atoms): 612 to 1,038 s each on 8 vCPUs (AMD EPYC, Intel Xeon).", "search by a learned potential (OrbMol-v2) plus a model of solvation, 2 runs (13 to 18 atoms): 213 to 417 s each on 16 vCPUs (AMD EPYC).", "relaxation of the lowest candidates by B3LYP-D4 in C-PCM water, in PySCF (18 atoms): 395 s on 8 vCPUs (AMD EPYC).", "vibrations by B3LYP-D4 in C-PCM water, in PySCF (18 atoms): 315 s on 16 vCPUs (AMD EPYC).", "relaxation of the lowest candidates by B3LYP-D4 in C-PCM water, in PySCF, 2 runs (3 to 13 atoms): 17 to 125 s each on 4 vCPUs (AMD EPYC).", "vibrations by B3LYP-D4 in C-PCM water, in PySCF, 2 runs (3 to 13 atoms): 7 to 176 s each on 4 vCPUs (AMD EPYC).", "search by a learned potential (OrbMol-v2) plus a model of solvation (3 atoms): 10 s on 4 vCPUs (AMD EPYC).", "def2-TZVPD single points in PySCF, in four functionals in SMD water, and in ωB97M-V also in C-PCM and a vacuum, 3 runs (3 to 18 atoms): 18 to 286 s each on 4 vCPUs (AMD EPYC)."]}